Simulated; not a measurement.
{"property": "how strain changes a point defect's energies", "host": "3C-SiC", "formula": "SiC", "defect": "Al on a site of Si paired with an interstitial H", "symbol": "Al_Si–H_i", "method": "Plane-wave PAW DFT, in a supercell of 256 sites with one k-point away from Γ, Gaussian smearing of 0.01 eV and no symmetry, at 0 K and without vibrations, dispersion or spin–orbit coupling. Each charge starts from its own lowest site, structure and spin, which a search of many sites, rebonded shapes and random moves had found in r²SCAN and HSE06, without strain and with an older build. HSE06 relaxed the atoms to 0.005 eV/Å without strain, and to 0.01 at each strain of the series. DD-r²SCAN and r²SCAN each moved the atoms again, without strain. Each method has its own lattice and elastic constants, and its cutoff's middle is 510 eV in HSE06, 570 eV in DD-r²SCAN and 570 eV in r²SCAN. DD-r²SCAN is a dielectric-dependent global hybrid on r²SCAN, whose 15.3% of exact exchange is the inverse of r²SCAN's optical permittivity. G₀W₀ gives only the slope of the host's gap, on r²SCAN's orbitals and lattice and among 6×6×6 k-points. Each relaxed cell was searched for lower electronic states. A strained one starts from the unstrained structure and magnetic order, so another form may come lower under strain. Dipoles come from the stress less the perfect supercell's, averaged over the defect's own symmetry.", "known_error": "Against measurements, and as a share of their mean size, HSE06 missed the volumes of 12 dopants in Si, Ge, GaAs and diamond by 20% on average, the pressure shifts of 16 levels in Si, Ge, GaAs and InP by 19%, and the traceless dipoles of 6 defects in Si and diamond by 26%, with every clear sign right. Most of those levels' shifts are largely the band's own. No other host was checked, and so no oxide or nitride.", "definitions": "Strain and stress are positive in tension. The conventional cell's a lies along x and its b in the plane of x and y, and tensors are listed as xx, yy, zz, yz, xz and xy. The elastic dipole is minus the formation energy's slope in the strain, with the atoms' chemical potentials fixed. The relaxation volume is that energy's slope in the pressure, where 1 Å³ is 6.24 meV/GPa. It's the crystal's change of volume at a fixed number of sites. An atom's listed neighbours are only its nearest, and may leave out bonds that are over about a tenth longer. Under biaxial strain the crystal is a film on the named plane with a free face, and under uniaxial stress a bar along the named direction with free sides, both by linear elasticity. Slopes are for the printed orientation under each equivalent plane or direction. The series takes at each sign the one that lowers the energy most, as if the defect could turn.", "notes": [], "host_crystal": {"space_group": "F-43m", "a_b_c_Å": {"HSE06": [4.349, 4.349, 4.349], "DD-r²SCAN": [4.344, 4.344, 4.344], "r²SCAN": [4.357, 4.357, 4.357]}, "volume_per_atom_Å3": {"HSE06": 10.28, "DD-r²SCAN": 10.25, "r²SCAN": 10.34}, "bulk_modulus_GPa": {"HSE06": 232, "DD-r²SCAN": 235, "r²SCAN": 226}, "elastic_constants_in_HSE06_GPa": {"C11": 416, "C12": 140, "C44": 259}, "band_gap_eV": {"HSE06": 2.22, "DD-r²SCAN": 2.6, "r²SCAN": 1.72}, "gap_under_pressure_meV_per_GPa": {"HSE06": -2.6, "DD-r²SCAN": -1.9, "r²SCAN": -2.8, "G₀W₀": -0.7}}, "states": [{"charge": 0, "net_spin_μB": 0, "structure_in_HSE06": {"point_group_within_0.04_Å": "m", "in_words": "One Al has 1 H at 1.70 Å and 3 C at 1.91 to 1.96 Å, and lies 0.27 Å from a site of Si, which in the perfect crystal has 4 neighbours at a mean 1.88 Å. One H lies between the sites, with 1 C at 1.10 Å.", "nearest_atoms_Å": ["Al -0.24 -0.24 -0.78", "H 0.24 0.24 0.78", "C 1.02 1.02 0.67", "C 1.04 -1.29 -1.73", "C -1.29 1.04 -1.73", "C -1.25 -1.25 0.57"]}, "Bader_charges_and_volumes_in_HSE06": "Al +2.37 e and 4.1 Å³; H -0.10 e and 3.2 Å³; the perfect host's C -2.86 e and 16.3 Å³; the perfect host's Si +2.86 e and 4.3 Å³", "elastic_dipole_eV": {"HSE06": [7.6, 7.6, 10.7, 2.1, 2.1, -2.5], "DD-r²SCAN": [7.7, 7.7, 10.9, 2.2, 2.2, -2.4], "r²SCAN": [7.5, 7.5, 10.7, 2.1, 2.1, -2.4]}, "relaxation_volume_Å3": {"HSE06": 5.9, "DD-r²SCAN": 6.0, "r²SCAN": 6.1}, "slopes_of_the_formation_energy": {"meV_per_%_of_biaxial_strain": {"(0 0 1)": {"HSE06": -79, "DD-r²SCAN": -82, "r²SCAN": -81}, "(0 1 0), (1 0 0)": {"HSE06": -132, "DD-r²SCAN": -136, "r²SCAN": -134}}, "meV_per_%_of_strain_under_uniaxial_stress": {"[1 1 0]": {"HSE06": -18, "DD-r²SCAN": -21, "r²SCAN": -21}, "[1 -1 0]": {"HSE06": -65, "DD-r²SCAN": -66, "r²SCAN": -65}, "[1 0 -1], [0 1 -1]": {"HSE06": -50, "DD-r²SCAN": -52, "r²SCAN": -51}, "[0 1 1], [1 0 1]": {"HSE06": -90, "DD-r²SCAN": -93, "r²SCAN": -91}}}}], "agreement_of_the_methods": "Each of the defect's volumes and slopes has 3 methods. Of the 7 that aren't close to zero, they agree on every sign, and their range is a median 3% of the largest size.", "series_in_HSE06": {"hydrostatic_pressure": {"volume_change_%": [-1.5, 0.0, 1.5], "pressure_GPa": [3.59, 0.0, -3.37], "band_gap_eV": [2.214, 2.224, 2.232], "charge_0": {"change_in_formation_energy_meV": [129, 0, -130], "mean_distance_from_Al_to_its_1_nearest_H_Å": [1.69, 1.695, 1.701], "mean_distance_from_H_to_its_1_nearest_C_Å": [1.104, 1.104, 1.103]}}, "biaxial_strain_on_(0 0 1)_unless_another_is_named": {"strain_%": [-2.0, -1.0, 0.0, 1.0, 2.0], "stress_GPa": [-9.89, -4.78, 0.0, 4.47, 8.65], "volume_change_per_unit_strain": 1.33, "band_gap_eV": [2.02, 2.123, 2.224, 2.052, 1.89], "charge_0": {"plane": ["(0 0 1)", "(0 0 1)", null, "(0 1 0)", "(0 1 0)"], "change_in_formation_energy_meV": [144, 75, 0, -136, -280], "mean_distance_from_Al_to_its_1_nearest_H_Å": [1.69, 1.692, 1.695, 1.7, 1.708], "mean_distance_from_H_to_its_1_nearest_C_Å": [1.106, 1.105, 1.104, 1.103, 1.102]}}, "uniaxial_stress_along_[1 1 0]_unless_another_is_named": {"strain_%": [-1.0, 0.0, 1.0], "stress_GPa": [-5.02, 0.0, 4.76], "volume_change_per_unit_strain": 0.7, "band_gap_eV": [2.122, 2.224, 2.128], "charge_0": {"direction": ["[1 1 0]", null, "[0 1 1]"], "change_in_formation_energy_meV": [15, 0, -93], "mean_distance_from_Al_to_its_1_nearest_H_Å": [1.694, 1.695, 1.702], "mean_distance_from_H_to_its_1_nearest_C_Å": [1.105, 1.104, 1.103]}}}, "run_times": ["HSE06 relaxation and search for lower states of the perfect supercell, in the DFT code (256 atoms): 37 s on one H200.", "HSE06 relaxation and search for lower states, in the DFT code (257 atoms): 37 s on one H100.", "HSE06 relaxations and searches for lower states under strain of the perfect supercell, in the DFT code, 3 runs (256 atoms): 50 to 97 s each on one H200.", "HSE06 relaxations and searches for lower states under strain of the perfect supercell, in the DFT code, 2 runs (256 atoms): 57 to 106 s each on one H100.", "HSE06 relaxations and searches for lower states under strain, in the DFT code (257 atoms): 222 s on one H100.", "DD-r²SCAN relaxation and search for lower states of the perfect supercell, in the DFT code (256 atoms): 44 s on one H200.", "DD-r²SCAN relaxation and search for lower states, in the DFT code (257 atoms): 45 s on one H100.", "r²SCAN relaxation and search for lower states of the perfect supercell, in the DFT code (256 atoms): 160 s on 8 vCPUs (AMD EPYC).", "r²SCAN relaxation and search for lower states, in the DFT code (257 atoms): 280 s on 8 vCPUs (AMD EPYC 9755)."]}